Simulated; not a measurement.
{"material": "Fm-3m Rb₂Te(110) on Pnma SrSnO₃(001)", "family": "junctions of semiconductors and insulators", "design": {"substrate": "SrSnO3", "film": "Rb2Te", "fit": 1}, "method": "One abrupt interface between two stoichiometric slabs in vacuum, at 0 K, with the film strained to the substrate. Indices are on the axes of each space group's standard setting. Each crystal was relaxed beforehand in r²SCAN+rVV10 in VASP. The learned potential PET-MAD ranked its faces and endings, and with D3 chose the arrangement, and but for magnetic metals and some other magnets set the film's thinning and inner displacements and each slab's far face, which DFT holds as they are. r²SCAN+rVV10 in our DFT code (PAW, 480 eV, dipole correction) relaxed up to 6 Å on each side of the interface, and the same atoms of each slab alone, for up to three pairs of endings. The values are those of the pair with the highest work of separation less the cost of its two cuts, which is the potential's less what the bare slabs gain in DFT. Band edges are those of the unstrained bulk crystals in HSE06, plus any spin–orbit shift from r²SCAN in VASP, lined up by the atoms' potentials in each slab's middle, and followed to the interface along any field there.", "check_against_measurements": {"summary": "The valence offsets were compared with published measurements on 103 pairs, whatever face was measured, and the conduction offsets on 40, many of them derived from measured gaps. They were 0.91 and 0.93 eV off (root mean square). Half of the valence offsets were within 0.38 eV, but 19 missed by over 1 eV, and the worst by 3.9 eV. Sorted afterwards, those with a face that is said to be made neutral by a partly filled plane, or with a warning of a field, did no better than predicting no change, and those with a gap of over 6 eV were about 1.2 eV off. The work and the dipole are unchecked. About a fifth of the library was added after this comparison: most of its magnets, ordered alloys and semimetals, every crystal of over 24 atoms, and those with Pr, Nd or a noble gas.", "properties": {"valence offset": {"bar": "missed, with a mean error in a change of 0.92 eV, against a bar of 0.35 and 1.76 for predicting no change", "least_change_taken_as_resolved": "0.95 eV"}, "conduction offset": {"bar": "missed, with a mean error in a change of 0.70 eV, against a bar of 0.35 and 1.42 for predicting no change", "least_change_taken_as_resolved": "0.95 eV"}}}, "known_limit": "Our DFT code often warns that a k-mesh, which is shifted off Γ, lacks the crystal's symmetry. For 107 bulk crystals with that warning, the HSE06 gaps were within 0.1 eV of VASP's. Its effect on the slabs is untested.", "warnings": ["Nothing tests how far the two crystals would react in time, or whether this interface could be grown. Other faces, endings or oxygen contents can give very different values."], "substrate": {"formula": "SrSnO3", "space_group": "Pnma", "lattice_lengths_A": [5.719, 8.081, 5.718], "face": "(001)", "cells_in_the_ending": 1, "outer_planes_before_relaxing": "O₂, O at 0.9 Å, Sr₂Sn₂ at 1.2 Å, O at 1.6 Å", "on_the_relaxed_bare_face": "each element's outermost atom lies at a depth of 0.0 Å for O, 0.7 Å for Sr and 1.1 Å for Sn", "hse06_gap_eV": 3.57, "r2scan_rvv10_gap_without_spin_orbit_coupling_eV": 2.65, "spin_orbit_coupling_included": true, "bare_ionisation_energy_eV": 7.52, "bare_electron_affinity_eV": 3.94}, "film": {"formula": "Rb2Te", "space_group": "Fm-3m", "lattice_lengths_A": [8.488, 8.488, 8.488], "face": "(110)", "cells_in_the_ending": 1, "outer_planes_before_relaxing": "Rb₂Te, Rb₂Te at 3.0 Å", "on_the_relaxed_bare_face": "each element's outermost atom lies at a depth of 0.0 Å for Rb and 0.1 Å for Te", "note": "The lattice lengths are the unstrained crystal's, and the bare levels the strained film's.", "hse06_gap_eV": 2.52, "r2scan_rvv10_gap_without_spin_orbit_coupling_eV": 2.21, "spin_orbit_coupling_included": true, "bare_ionisation_energy_eV": 4.1, "bare_electron_affinity_eV": 1.58}, "fit": "1 cell of Rb₂Te(110) on 1 of SrSnO₃(001), with [1-10] along [100], in 46.2 Å² and 88 atoms; the film is strained by −4.7% and −4.8% in the plane and +4.5% along its normal", "values": {"valence_offset_eV": 2.09, "conduction_offset_eV": 1.04, "work_of_separation_J_per_m2": 0.86, "shortest_distance_across_A": 2.76, "interface_dipole_eV": -1.32, "alignment": "staggered (type II), with the lower conduction edge in SrSnO₃ and the higher valence edge in Rb₂Te"}, "standard_errors": {}, "definitions": {"valence_offset_eV": "The film's valence edge less the substrate's.", "conduction_offset_eV": "The film's conduction edge less the substrate's.", "work_of_separation_J_per_m2": "The energy to part the interface into two relaxed slabs, with the film still strained.", "shortest_distance_across_A": "The shortest distance between an atom of the substrate and one of the film.", "interface_dipole_eV": "How far joining raises the film's levels against the substrate's, from where a common vacuum level puts them."}, "search": ["the learned potential PET-MAD, with D3's dispersion, relaxed 32 placings of 2 pairs of endings, and has a work of separation of 0.92 J/m² for this one", "SrSnO₃ ends, before relaxing and in one cell of its face, in O₂, O at 0.9 Å, Sr₂Sn₂ at 1.2 Å, O at 1.6 Å", "Rb₂Te ends, before relaxing and in one cell of its face, in Rb₂Te, Rb₂Te at 3.0 Å"], "other_endings": ["in the same DFT with SrSnO₃ ending in O, O at 0.4 Å, O at 1.2 Å, Sr₂Sn₂ at 1.6 Å (the cut goes through a plane of O₂, and leaves it partly filled, with O), which ranks 0.30 J/m² behind: valence offset +2.00 eV, conduction offset +0.95 eV, dipole −1.83 eV and work of separation 0.72 J/m², with a bare ionisation energy of 7.94 eV for SrSnO₃ and Rb–O nearest across (its joined cell's furthest atom, of O, moved 0.89 Å)"], "bonding": "shortest distance across 2.76 Å (Rb–O, the film's atom first); contacts within 1.17 times their covalent radii and 0.7 Å of both atoms' shortest: Rb–O 10.8 per nm² at 2.76–3.02 Å, Te–Sn 2.2 per nm² at 3.15 Å, Rb–Sr 2.2 per nm² at 3.42 Å, Te–Sr 2.2 per nm² at 3.61 Å", "structure": {"cell_A": [[5.719, 0.0, 0.0], [0.0, 8.081, 0.0], [0.0, 0.0, 50.4]], "symbols": "O O O Sr Sn Sn Sr O O O O O O Sr Sn Sn Sr O O O O O O Sr Sn Sn Sr O O O O O O Sr Sn Sn Sr O O O O O O Sr Sn Sn Sr O O O O O O Sr Sn Sn Sr O O O O O O Sr Sn Sn Sr O O O Rb Rb Te Rb Rb Te Rb Rb Te Rb Rb Te Rb Rb Te Rb Rb Te", "substrate_atoms": 70, "positions_from_the_learned_potential_A": [[1.72, 8.01, 6.8], [1.72, 4.11, 6.8], [5.39, 2.02, 7.37], [2.87, 6.06, 7.72], [0.1, 3.99, 7.88], [0.1, 0.05, 7.88], [2.83, 2.02, 7.51], [5.43, 6.06, 7.97], [4.04, 0.22, 8.93], [4.05, 3.82, 8.94], [1.12, 0.26, 9.6], [1.12, 3.78, 9.6], [2.74, 6.06, 10.25], [5.52, 2.02, 10.7], [2.86, 4.04, 10.64], [2.86, 8.08, 10.64], [0.13, 6.06, 10.69], [2.98, 2.02, 11.03], [4.47, 7.8, 11.9], [4.47, 4.32, 11.9], [1.62, 7.8, 12.28], [1.62, 4.32, 12.28], [0.07, 2.02, 13.14], [3.01, 6.06, 13.49], [0.0, 4.04, 13.52], [0.0, 0.0, 13.52], [2.71, 2.02, 13.55], [5.65, 6.06, 13.9], [4.1, 0.28, 14.76], [4.1, 3.76, 14.76], [1.24, 0.28, 15.13], [1.24, 3.76, 15.13], [2.79, 6.06, 16.0], [5.57, 2.02, 16.35], [2.86, 4.04, 16.38], [2.86, 0.0, 16.38], [0.15, 6.06, 16.41], [2.93, 2.02, 16.76], [4.47, 7.8, 17.62], [4.47, 4.32, 17.62], [1.62, 7.8, 17.99], [1.62, 4.32, 17.99], [0.07, 2.02, 18.86], [3.01, 6.06, 19.21], [0.0, 4.04, 19.24], [0.0, 0.0, 19.24], [2.71, 2.02, 19.27], [5.65, 6.06, 19.62], [4.1, 0.28, 20.48], [4.1, 3.76, 20.48], [1.25, 0.28, 20.88], [1.24, 3.75, 20.87], [2.73, 6.07, 21.76], [5.59, 2.0, 22.08], [2.85, 4.04, 22.09], [2.89, 0.01, 22.11], [0.17, 6.11, 22.07], [3.0, 2.02, 22.5], [4.56, 7.81, 23.29], [4.53, 4.38, 23.19], [1.65, 7.91, 23.8], [1.67, 4.22, 23.79], [0.19, 2.06, 24.73], [2.9, 6.11, 24.96], [5.6, 4.08, 24.84], [5.71, 8.05, 25.03], [2.8, 1.97, 24.99], [0.29, 6.0, 25.37], [4.04, 0.07, 26.03], [4.03, 3.97, 26.06], [1.62, 2.19, 43.59], [1.61, 6.21, 43.6], [4.47, 4.2, 43.49], [4.48, 6.12, 40.44], [4.48, 2.26, 40.44], [1.61, 0.15, 40.53], [1.62, 2.09, 37.35], [1.62, 6.29, 37.35], [4.48, 4.19, 37.35], [4.48, 6.13, 34.21], [4.48, 2.25, 34.21], [1.62, 0.15, 34.21], [1.6, 2.1, 31.05], [1.62, 6.31, 31.01], [4.47, 4.2, 31.19], [4.56, 6.08, 27.97], [4.45, 2.16, 28.09], [1.52, 0.2, 27.87]], "relaxed_positions_A": [[1.72, 8.01, 6.8], [1.72, 4.11, 6.8], [5.39, 2.02, 7.37], [2.87, 6.06, 7.72], [0.1, 3.99, 7.88], [0.1, 0.05, 7.88], [2.83, 2.02, 7.51], [5.43, 6.06, 7.97], [4.04, 0.22, 8.93], [4.05, 3.82, 8.94], [1.12, 0.26, 9.6], [1.12, 3.78, 9.6], [2.74, 6.06, 10.25], [5.52, 2.02, 10.7], [2.86, 4.04, 10.64], [2.86, 8.08, 10.64], [0.13, 6.06, 10.69], [2.98, 2.02, 11.03], [4.47, 7.8, 11.9], [4.47, 4.32, 11.9], [1.62, 7.8, 12.28], [1.62, 4.32, 12.28], [0.07, 2.02, 13.14], [3.01, 6.06, 13.49], [0.0, 4.04, 13.52], [0.0, 0.0, 13.52], [2.71, 2.02, 13.55], [5.65, 6.06, 13.9], [4.1, 0.28, 14.76], [4.1, 3.76, 14.76], [1.24, 0.28, 15.13], [1.24, 3.76, 15.13], [2.79, 6.06, 16.0], [5.57, 2.02, 16.35], [2.86, 4.04, 16.38], [2.86, 0.0, 16.38], [0.15, 6.06, 16.41], [2.93, 2.02, 16.76], [4.47, 7.8, 17.62], [4.47, 4.32, 17.62], [1.62, 7.8, 17.99], [1.62, 4.32, 17.99], [0.07, 2.02, 18.86], [3.01, 6.06, 19.21], [0.0, 4.04, 19.24], [0.0, 0.0, 19.24], [2.71, 2.02, 19.27], [5.65, 6.06, 19.62], [4.1, 0.28, 20.48], [4.1, 3.76, 20.48], [1.26, 0.29, 20.86], [1.25, 3.74, 20.85], [2.73, 6.07, 21.74], [5.61, 2.0, 22.1], [2.85, 4.04, 22.09], [2.89, 0.01, 22.11], [0.17, 6.12, 22.1], [2.99, 2.02, 22.48], [4.55, 7.83, 23.28], [4.52, 4.36, 23.18], [1.63, 7.91, 23.78], [1.64, 4.24, 23.76], [0.18, 2.07, 24.72], [2.9, 6.11, 24.97], [5.59, 4.08, 24.85], [5.71, 8.06, 25.05], [2.8, 1.96, 24.98], [0.26, 5.99, 25.35], [4.02, 0.06, 26.01], [4.01, 3.97, 26.05], [1.58, 2.21, 43.61], [1.58, 6.23, 43.62], [4.44, 4.22, 43.5], [4.44, 6.15, 40.46], [4.44, 2.29, 40.46], [1.58, 0.18, 40.55], [1.58, 2.11, 37.36], [1.58, 6.32, 37.36], [4.44, 4.21, 37.36], [4.44, 6.15, 34.22], [4.44, 2.28, 34.22], [1.58, 0.17, 34.22], [1.57, 2.1, 31.08], [1.58, 6.35, 31.05], [4.44, 4.22, 31.16], [4.51, 6.07, 27.99], [4.4, 2.17, 28.1], [1.46, 0.19, 27.83]], "largest_force_eV_per_A": 0.069}, "run_times": ["structure search with the learned potential PET-MAD and D3 (88 atoms): 630 s on 16 vCPUs (AMD EPYC).", "r²SCAN+rVV10 potentials and edges of a bulk crystal in our DFT code, 2 runs (3 to 20 atoms): 4 to 15 s each on 16 vCPUs (AMD EPYC).", "HSE06 band edges of a bulk crystal in our DFT code (20 atoms): 12 s on 60 vCPUs (AMD EPYC).", "HSE06 band edges of a bulk crystal in our DFT code (3 atoms): 5 s on 16 vCPUs (AMD EPYC).", "r²SCAN+rVV10 relaxation of a slab in our DFT code, 5 runs (18 to 88 atoms): 19 to 658 s each on 16 vCPUs (AMD EPYC, Intel Xeon).", "r²SCAN+rVV10 single point of a slab in our DFT code, 5 runs (18 to 88 atoms): 15 to 244 s each on 16 vCPUs (AMD EPYC, Intel Xeon)."]}